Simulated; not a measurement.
{"property": "wetting of a surface by a metal: the energies of its first pseudomorphic layers", "metal": "Ta", "substrate": "Al(110)", "series": ["Whole layers on Al(110), by the metal", "Whole layers of Ta, by the substrate"], "slab": "The slab was cut from the bulk crystal, and its lowest 3 atoms are held. Its cell has 11 atoms.", "method": "Plane-wave PAW DFT, with a dipole correction, a 17×12 k-mesh shifted off Γ and 0.15 eV of Gaussian smearing, from which the energies are extrapolated to none. r²SCAN+rVV10 (cutoff 450 eV) chose the structures. PBEsol (420 eV), rev-vdW-DF2 (420 eV) and RPBE (420 eV) relaxed those again wherever they give a value, with no wider search. Each of these has its own lattice constant. In the DFT code each final energy had a search for lower electronic states with collinear spins, which doesn't try every magnetic order. There is no spin–orbit, zero-point or thermal term, and no vibrations were calculated. The free atom is in each method's lowest state, which needn't be the real atom's.", "search": "Each layer has one atom in the face's smallest cell. It was relaxed from each deep hollow of the best stack so far. The stacks of two and three were also built whole on the clean slab, with each layer in either of its two deepest places, and relaxed. Each method then relaxed the best again from a shifted start with no symmetry, while the other places may be saddles. The buried layer began as the first, with its atom and the substrate's top one swapped. The face's smallest cell allows nothing with a longer period, such as a slightly denser or looser layer, a dislocation, a ripple, or an alloy or antiferromagnetic order within a layer, any of which could lie lower. The clean face is unreconstructed too, which favours wetting where the real one reconstructs.", "definitions": "A layer's energy is the best stack's with it less the best without it, for each atom, over the unstrained bulk metal. If the first is negative, a whole layer is lower than large islands on this bare surface, so the metal wets it in equilibrium. If it's positive, this pseudomorphic layer alone doesn't wet.", "known_errors": "This method missed our own mark against measurements. In r²SCAN+rVV10 the first layer's sign gave the observed growth in 29 of 35 pairs, and wrongly said 'wets' in 1 and 'does not wet' in 5, while guessing that metals alone are wetted gets 29. Most of the latter misses are cobalt's. Real growth needn't be in equilibrium, and no nitride or carbide was among those pairs. On twelve of their own faces, metals' layers, which should be zero, were within 0.04 eV of it (about 1% of their cohesive energies). The smallest cell can hold a layer that isn't stable. ", "layers'_energies_over_the_bulk_metal_eV": {"layer 1": {"r²SCAN+rVV10": 1.24, "PBEsol": 1.23, "rev-vdW-DF2": 1.24, "RPBE": 1.11}, "layer 2": {"r²SCAN+rVV10": -0.03, "PBEsol": -0.04, "rev-vdW-DF2": -0.02, "RPBE": -0.06}, "layer 3": {"r²SCAN+rVV10": 0.31, "PBEsol": 0.25, "rev-vdW-DF2": 0.24, "RPBE": 0.23}}, "agreement_on_the_sign": {"layer 1": "all 4 methods agree", "layer 2": "too close to tell, as a value is within 0.04 eV of zero", "layer 3": "all 4 methods agree"}, "first_layer's_change_of_the_surface_energy_J_per_m2": {"r²SCAN+rVV10": 1.77, "PBEsol": 1.72, "rev-vdW-DF2": 1.72, "RPBE": 1.53}, "first_layer's_binding_against_free_atoms_eV": {"r²SCAN+rVV10": 7.06, "PBEsol": 7.71, "rev-vdW-DF2": 7.02, "RPBE": 6.36}, "first_layer_buried_under_the_substrate's_top_layer_over_lying_on_it_eV": {"r²SCAN+rVV10": -1.61, "PBEsol": -1.55, "rev-vdW-DF2": -1.51, "RPBE": -1.45}, "free_atom's_unpaired_electrons": {"r²SCAN+rVV10": 3.0, "PBEsol": 3.0, "rev-vdW-DF2": 3.0, "RPBE": 3.0}, "bulk_metal_cohesive_energy_eV": {"r²SCAN+rVV10": 8.31, "PBEsol": 8.93, "rev-vdW-DF2": 8.26, "RPBE": 7.48}, "in_r²SCAN+rVV10": {"surface_cell_ang": [[2.821, 0.0], [0.0, 3.99]], "bulk_metal": "bcc, with a = 3.294 Å", "principal_strains_of_the_layers_percent": {"against fcc (110) at the same volume per atom": [-3.9, -3.9]}, "clean_slab": {"work_function_eV": 4.1}, "with 1 layer": {"neighbours_beneath_from_the_first_layer_up": ["1 Al at 2.70 Å and 4 Al at 2.75 Å, and straight above Al at a depth of 2.70 Å"], "Hirshfeld_moments_from_the_first_layer_up_muB": [0.64], "top_layer's_d_band_centre_within_-10_to_8_eV_of_the_Fermi_level_eV": 0.59, "work_function_eV": 4.42, "atoms_ang": ["Al 0.000 0.000 2.000", "Al 1.410 1.995 3.410", "Al 0.000 0.000 4.821", "Al 1.410 1.995 6.210", "Al 0.000 0.000 7.636", "Al 1.410 1.995 9.063", "Al 0.000 0.000 10.475", "Al 1.410 1.995 11.878", "Al 0.000 0.000 13.280", "Al 1.410 1.995 14.706", "Al 0.000 0.000 16.148", "Ta 1.410 1.995 17.410"]}, "with 2 layers": {"neighbours_beneath_from_the_first_layer_up": ["4 Al at 2.82 Å and 1 Al at 2.83 Å, and straight above Al at a depth of 2.83 Å", "4 Ta at 2.85 Å and 1 Al at 2.88 Å, and straight above Al at a depth of 2.88 Å"], "Hirshfeld_moments_from_the_first_layer_up_muB": [0.02, 0.57], "top_layer's_d_band_centre_within_-10_to_8_eV_of_the_Fermi_level_eV": 0.87, "work_function_eV": 4.02, "atoms_ang": ["Al 0.000 0.000 2.000", "Al 1.410 1.995 3.410", "Al 0.000 0.000 4.821", "Al 1.410 1.995 6.215", "Al 0.000 0.000 7.639", "Al 1.410 1.995 9.060", "Al 0.000 0.000 10.472", "Al 1.410 1.995 11.885", "Al 0.000 0.000 13.296", "Al 1.410 1.995 14.705", "Al 0.000 0.000 16.132", "Ta 1.410 1.995 17.532", "Ta 2.821 3.990 19.008"]}, "with 3 layers": {"neighbours_beneath_from_the_first_layer_up": ["4 Al at 2.80 Å and 1 Al at 2.82 Å, and straight above Al at a depth of 2.82 Å", "4 Ta at 2.93 Å and 1 Al at 2.98 Å, and straight above Al at a depth of 2.98 Å", "4 Ta at 2.84 Å and 1 Ta at 3.06 Å, and straight above Ta at a depth of 3.06 Å"], "Hirshfeld_moments_from_the_first_layer_up_muB": [0.01, 0.0, 0.43], "top_layer's_d_band_centre_within_-10_to_8_eV_of_the_Fermi_level_eV": 0.93, "work_function_eV": 3.98, "atoms_ang": ["Al 0.000 0.000 2.000", "Al 1.410 1.995 3.410", "Al 0.000 0.000 4.821", "Al 1.410 1.995 6.221", "Al 0.000 0.000 7.651", "Al 1.410 1.995 9.080", "Al 0.000 0.000 10.490", "Al 1.410 1.995 11.903", "Al 0.000 0.001 13.316", "Al 1.410 1.995 14.744", "Al 0.000 0.001 16.195", "Ta 1.410 1.996 17.562", "Ta 2.821 3.990 19.175", "Ta 4.232 5.985 20.626"]}, "with the buried layer": {"top_atoms_ang": ["Al 0.000 0.000 13.279", "Al 1.410 1.995 14.669", "Ta 0.000 0.000 16.062", "Al 1.410 1.995 17.360"]}}, "run_times": ["r²SCAN+rVV10 relaxation of a bulk metal in the DFT code, 2 runs (1 atoms): 7 to 12 s each on 8 vCPUs (AMD EPYC).", "r²SCAN+rVV10 relaxation of a clean slab (11 atoms): 31 s on 16 vCPUs (AMD EPYC).", "r²SCAN+rVV10 relaxation of whole layers, with the search for lower states, in the DFT code, 16 runs (12 to 14 atoms): 69 to 2,054 s each on 8 vCPUs (AMD EPYC, Intel Xeon).", "r²SCAN+rVV10 relaxation of whole layers from a shifted start, with no symmetry, in the DFT code, 4 runs (12 to 14 atoms): 55 to 280 s each on 8 vCPUs (AMD EPYC).", "PBEsol relaxation of a bulk metal in the DFT code, 2 runs (1 atoms): 5 to 8 s each on 8 vCPUs (AMD EPYC).", "PBEsol relaxation of a clean slab (11 atoms): 8 s on 16 vCPUs (AMD EPYC).", "PBEsol relaxation of whole layers, with the search for lower states, in the DFT code, 4 runs (12 to 14 atoms): 54 to 201 s each on 8 vCPUs (AMD EPYC).", "PBEsol relaxation of whole layers from a shifted start, with no symmetry, in the DFT code, 4 runs (12 to 14 atoms): 30 to 54 s each on 8 vCPUs (AMD EPYC).", "rev-vdW-DF2 relaxation of a bulk metal in the DFT code, 2 runs (1 atoms): 6 to 11 s each on 8 vCPUs (AMD EPYC).", "rev-vdW-DF2 relaxation of a clean slab (11 atoms): 10 s on 16 vCPUs (AMD EPYC).", "rev-vdW-DF2 relaxation of whole layers, with the search for lower states, in the DFT code, 4 runs (12 to 14 atoms): 59 to 133 s each on 8 vCPUs (AMD EPYC).", "rev-vdW-DF2 relaxation of whole layers from a shifted start, with no symmetry, in the DFT code, 4 runs (12 to 14 atoms): 41 to 68 s each on 8 vCPUs (AMD EPYC).", "RPBE relaxation of a bulk metal in the DFT code, 2 runs (1 atoms): 6 to 9 s each on 8 vCPUs (AMD EPYC).", "RPBE relaxation of a clean slab (11 atoms): 8 s on 16 vCPUs (AMD EPYC).", "RPBE relaxation of whole layers, with the search for lower states, in the DFT code, 4 runs (12 to 14 atoms): 57 to 146 s each on 8 vCPUs (AMD EPYC).", "RPBE relaxation of whole layers from a shifted start, with no symmetry, in the DFT code, 4 runs (12 to 14 atoms): 42 to 200 s each on 8 vCPUs (AMD EPYC, Intel Xeon).", "r²SCAN+rVV10 single point of a clean slab, with the search for lower states, in the DFT code (11 atoms): 29 s on 16 vCPUs (AMD EPYC).", "r²SCAN+rVV10 states of a free atom in the DFT code (1 atoms): 49 s on 8 vCPUs (AMD EPYC).", "PBEsol single point of a clean slab, with the search for lower states, in the DFT code (11 atoms): 23 s on 16 vCPUs (AMD EPYC).", "PBEsol states of a free atom in the DFT code (1 atoms): 16 s on 8 vCPUs (AMD EPYC).", "rev-vdW-DF2 single point of a clean slab, with the search for lower states, in the DFT code (11 atoms): 26 s on 16 vCPUs (AMD EPYC).", "rev-vdW-DF2 states of a free atom in the DFT code (1 atoms): 31 s on 8 vCPUs (AMD EPYC).", "RPBE single point of a clean slab, with the search for lower states, in the DFT code (11 atoms): 24 s on 16 vCPUs (AMD EPYC).", "RPBE states of a free atom in the DFT code (1 atoms): 17 s on 8 vCPUs (AMD EPYC)."]}